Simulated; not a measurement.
{"material": "Cc Ga₂Se₃(010) on R-3m Ba₂NF(10-14)", "family": "junctions of semiconductors and insulators", "design": {"substrate": "Ba2NF", "film": "Ga2Se3", "fit": 1}, "method": "One abrupt interface between two stoichiometric slabs in vacuum, at 0 K, with the film strained to the substrate. Indices are on the axes of each space group's standard setting. Each crystal was relaxed beforehand in r²SCAN+rVV10 in VASP. The learned potential PET-MAD ranked its faces and endings, and with D3 chose the arrangement, and but for magnetic metals and some other magnets set the film's thinning and inner displacements and each slab's far face, which DFT holds as they are. r²SCAN+rVV10 in our DFT code (PAW, 480 eV, dipole correction) relaxed up to 6 Å on each side of the interface, and the same atoms of each slab alone, for up to three pairs of endings. The values are those of the pair with the highest work of separation less the cost of its two cuts, which is the potential's less what the bare slabs gain in DFT. Band edges are those of the unstrained bulk crystals in HSE06, plus any spin–orbit shift from r²SCAN in VASP, lined up by the atoms' potentials in each slab's middle, and followed to the interface along any field there.", "check_against_measurements": {"summary": "The valence offsets were compared with published measurements on 103 pairs, whatever face was measured, and the conduction offsets on 40, many of them derived from measured gaps. They were 0.91 and 0.93 eV off (root mean square). Half of the valence offsets were within 0.38 eV, but 19 missed by over 1 eV, and the worst by 3.9 eV. Sorted afterwards, those with a face that is said to be made neutral by a partly filled plane, or with a warning of a field, did no better than predicting no change, and those with a gap of over 6 eV were about 1.2 eV off. The work and the dipole are unchecked. About a fifth of the library was added after this comparison: most of its magnets, ordered alloys and semimetals, every crystal of over 24 atoms, and those with Pr, Nd or a noble gas.", "properties": {"valence offset": {"bar": "missed, with a mean error in a change of 0.92 eV, against a bar of 0.35 and 1.76 for predicting no change", "least_change_taken_as_resolved": "0.95 eV"}, "conduction offset": {"bar": "missed, with a mean error in a change of 0.70 eV, against a bar of 0.35 and 1.42 for predicting no change", "least_change_taken_as_resolved": "0.95 eV"}}}, "known_limit": "Our DFT code often warns that a k-mesh, which is shifted off Γ, lacks the crystal's symmetry. For 107 bulk crystals with that warning, the HSE06 gaps were within 0.1 eV of VASP's. Its effect on the slabs is untested.", "warnings": ["Nothing tests how far the two crystals would react in time, or whether this interface could be grown. Other faces, endings or oxygen contents can give very different values."], "caution": "Some of these results are doubtful; see the notes after them.", "substrate": {"formula": "Ba2NF", "space_group": "R-3m", "lattice_lengths_A": [3.977, 3.977, 19.709], "face": "(10-14)", "cells_in_the_ending": 1, "outer_planes_before_relaxing": "Ba₂NF, Ba₂NF at 2.9 Å", "on_the_relaxed_bare_face": "each element's outermost atom lies at a depth of 0.0 Å for Ba, 0.2 Å for F and 0.4 Å for N", "hse06_gap_eV": 1.84, "r2scan_rvv10_gap_without_spin_orbit_coupling_eV": 1.1, "spin_orbit_coupling_included": true, "bare_ionisation_energy_eV": 2.82, "bare_electron_affinity_eV": 0.99}, "film": {"formula": "Ga2Se3", "space_group": "Cc", "lattice_lengths_A": [6.68, 11.665, 6.658], "face": "(010)", "cells_in_the_ending": 1, "outer_planes_before_relaxing": "GaSe₂, Ga₂Se₂ at 2.0 Å", "on_the_relaxed_bare_face": "each element's outermost atom lies at a depth of 0.0 Å for Se and 0.6 Å for Ga", "note": "The lattice lengths are the unstrained crystal's, and the bare levels the strained film's.", "hse06_gap_eV": 2.06, "r2scan_rvv10_gap_without_spin_orbit_coupling_eV": 1.6, "spin_orbit_coupling_included": true, "bare_ionisation_energy_eV": 5.8, "bare_electron_affinity_eV": 3.75}, "fit": "3 cells of Ga₂Se₃(010) on 4 of Ba₂NF(10-14), with [101] along [1-210], in 127.5 Å² and 248 atoms; the film is strained by +2.3% and −1.4% in the plane and +0.5% along its normal", "values": {"valence_offset_eV": -0.31, "conduction_offset_eV": -0.09, "work_of_separation_J_per_m2": 1.08, "shortest_distance_across_A": 1.81, "interface_dipole_eV": 2.67, "alignment": "between types I and II, as the two conduction edges are nearly level"}, "standard_errors": {}, "definitions": {"valence_offset_eV": "The film's valence edge less the substrate's.", "conduction_offset_eV": "The film's conduction edge less the substrate's.", "work_of_separation_J_per_m2": "The energy to part the interface into two relaxed slabs, with the film still strained.", "shortest_distance_across_A": "The shortest distance between an atom of the substrate and one of the film.", "interface_dipole_eV": "How far joining raises the film's levels against the substrate's, from where a common vacuum level puts them."}, "search": ["the learned potential PET-MAD, with D3's dispersion, relaxed 32 placings, and has a work of separation of 1.09 J/m² for this one", "Ba₂NF ends, before relaxing and in one cell of its face, in Ba₂NF, Ba₂NF at 2.9 Å", "Ga₂Se₃ ends, before relaxing and in one cell of its face, in GaSe₂, Ga₂Se₂ at 2.0 Å"], "other_endings": [], "bonding": "shortest distance across 1.81 Å (Ga–N, the film's atom first); contacts within 1.17 times their covalent radii and 0.7 Å of both atoms' shortest: Ga–N 1.6 per nm² at 1.81–1.87 Å, Se–Ba 6.3 per nm² at 3.10–3.60 Å", "structure": {"cell_A": [[-7.954, 0.0, 0.0], [-3.977, -16.031, 0.0], [0.0, 0.0, 60.48]], "symbols": "Ba N F Ba Ba N F Ba Ba N F Ba Ba N F Ba Ba N F Ba Ba N F Ba Ba N F Ba Ba N F Ba Ba N F Ba Ba N F Ba Ba N F Ba Ba N F Ba Ba N F Ba Ba N F Ba Ba N F Ba Ba N F Ba Ba N F Ba Ba N F Ba Ba N F Ba Ba N F Ba Ba N F Ba Ba N F Ba Ba N F Ba Ba N F Ba Ba N F Ba Ba N F Ba Ba N F Ba Ba N F Ba Ba N F Ba Ba N F Ba Ba N F Ba Ba N F Ba Se Se Ga Se Ga Ga Se Ga Se Se Se Se Ga Se Ga Ga Se Ga Se Se Se Se Ga Se Ga Ga Se Ga Se Se Se Se Ga Se Ga Ga Se Ga Se Se Se Se Ga Se Ga Ga Se Ga Se Se Se Se Ga Se Ga Ga Se Ga Se Se Se Se Ga Se Ga Ga Se Ga Se Se Se Se Ga Se Ga Ga Se Ga Se Se Se Se Ga Se Ga Ga Se Ga Se Se Se Se Ga Se Ga Ga Se Ga Se Se Se Se Ga Se Ga Ga Se Ga Se Se Se Se Ga Se Ga Ga Se Ga Se Se", "substrate_atoms": 128, "positions_from_the_learned_potential_A": [[-7.95, -7.5, 7.92], [-5.96, -5.81, 8.27], [-5.95, -1.68, 8.11], [-3.98, -3.87, 8.14], [-5.97, -5.65, 10.81], [-3.98, -3.74, 10.83], [-3.97, -7.79, 10.71], [-5.97, -1.9, 10.93], [-7.95, -3.74, 13.63], [-5.97, -1.85, 13.71], [-5.97, -5.86, 13.71], [-3.98, -7.98, 13.79], [-5.97, -1.77, 16.45], [-3.98, -7.89, 16.53], [-3.98, -3.88, 16.53], [-5.97, -6.0, 16.61], [-7.95, -7.81, 19.28], [-5.97, -5.92, 19.36], [-5.97, -1.91, 19.36], [-3.98, -4.03, 19.44], [-5.97, -5.84, 22.1], [-3.98, -3.95, 22.18], [-3.98, -7.95, 22.18], [-5.97, -2.06, 22.26], [-7.96, -3.89, 24.99], [-5.98, -2.0, 25.05], [-5.9, -6.03, 25.26], [-4.1, -0.15, 25.36], [-6.37, -1.74, 28.04], [-7.87, -8.0, 27.54], [-7.99, -4.11, 27.73], [-5.95, -6.37, 28.13], [-3.97, -7.5, 7.92], [-1.98, -5.81, 8.27], [-1.98, -1.68, 8.11], [-7.96, -3.87, 8.14], [-1.99, -5.65, 10.81], [-7.95, -3.74, 10.83], [-7.95, -7.79, 10.71], [-1.99, -1.9, 10.93], [-3.98, -3.74, 13.63], [-1.99, -1.85, 13.71], [-1.99, -5.86, 13.71], [-7.95, -7.98, 13.79], [-1.99, -1.77, 16.45], [-7.95, -7.89, 16.53], [-7.95, -3.88, 16.53], [-1.99, -6.0, 16.61], [-3.98, -7.81, 19.28], [-1.99, -5.92, 19.36], [-1.99, -1.91, 19.36], [-7.95, -4.03, 19.44], [-1.99, -5.84, 22.1], [-7.95, -3.95, 22.18], [-7.95, -7.95, 22.18], [-1.99, -2.06, 22.26], [-4.02, -3.91, 24.97], [-2.03, -2.04, 25.28], [-2.0, -6.09, 24.92], [-0.05, -0.08, 25.13], [-2.12, -2.31, 27.85], [-3.93, -8.34, 28.41], [-3.61, -4.58, 27.57], [-1.82, -6.47, 28.42], [-7.95, -15.52, 7.92], [-5.96, -13.83, 8.27], [-5.95, -9.69, 8.11], [-3.98, -11.88, 8.14], [-5.97, -13.67, 10.81], [-3.98, -11.76, 10.83], [-3.97, -15.8, 10.71], [-5.97, -9.91, 10.93], [-7.95, -11.75, 13.63], [-5.97, -9.87, 13.71], [-5.97, -13.87, 13.71], [-3.98, -15.99, 13.79], [-5.97, -9.78, 16.45], [-3.98, -15.91, 16.53], [-3.98, -11.9, 16.53], [-5.97, -14.02, 16.61], [-7.95, -15.82, 19.28], [-5.97, -13.93, 19.36], [-5.97, -9.93, 19.36], [-3.98, -12.05, 19.44], [-5.97, -13.85, 22.1], [-3.98, -11.96, 22.18], [-3.98, -15.97, 22.18], [-5.97, -10.07, 22.26], [-7.93, -11.92, 24.85], [-5.84, -10.01, 24.95], [-6.03, -14.03, 25.24], [-3.95, -8.22, 25.18], [-6.1, -10.09, 27.76], [-3.98, -0.11, 28.09], [-7.9, -12.28, 27.55], [-5.72, -14.19, 28.18], [-3.97, -15.52, 7.92], [-9.94, -13.83, 8.27], [-9.93, -9.69, 8.11], [-7.96, -11.88, 8.14], [-9.95, -13.67, 10.81], [-7.95, -11.76, 10.83], [-7.95, -15.8, 10.71], [-9.94, -9.91, 10.93], [-3.98, -11.75, 13.63], [-9.94, -9.87, 13.71], [-9.94, -13.87, 13.71], [-7.95, -15.99, 13.79], [-9.94, -9.78, 16.45], [-7.95, -15.91, 16.53], [-7.95, -11.9, 16.53], [-9.94, -14.02, 16.61], [-3.98, -15.82, 19.28], [-9.94, -13.93, 19.36], [-9.94, -9.93, 19.36], [-7.95, -12.05, 19.44], [-9.94, -13.85, 22.1], [-7.95, -11.96, 22.18], [-7.95, -15.97, 22.18], [-9.94, -10.07, 22.26], [-3.96, -11.94, 24.91], [-10.01, -10.02, 24.96], [-9.81, -14.01, 24.93], [-7.92, -8.07, 25.05], [-9.75, -10.06, 27.66], [-11.66, -15.67, 27.59], [-3.95, -12.19, 27.65], [-9.99, -13.94, 28.39], [-7.78, -2.23, 52.56], [-3.94, -2.15, 52.42], [-9.8, -11.96, 51.97], [-9.8, -15.61, 50.56], [-3.83, -14.18, 50.47], [-7.81, -3.4, 50.49], [-5.84, -4.89, 50.3], [-5.98, -0.94, 48.53], [-7.94, -2.2, 48.46], [-3.81, -2.1, 48.45], [-9.76, -15.46, 46.6], [-5.97, -4.86, 46.59], [-3.99, -14.31, 46.54], [-7.84, -2.26, 44.7], [-1.87, -0.8, 44.63], [-5.85, -0.8, 44.57], [-3.87, -2.26, 44.5], [-7.96, -14.31, 42.66], [-9.94, -15.54, 42.61], [-5.79, -4.77, 42.6], [-7.78, -2.1, 40.74], [-3.98, -2.19, 40.73], [-9.95, -11.64, 40.68], [-9.83, -15.62, 38.83], [-3.86, -14.16, 38.77], [-7.84, -3.47, 38.7], [-5.86, -4.93, 38.64], [-5.97, -0.95, 36.79], [-7.96, -2.18, 36.75], [-3.8, -2.1, 36.73], [-9.74, -15.37, 34.93], [-5.96, -4.99, 34.85], [-4.0, -14.22, 34.77], [-7.84, -2.23, 33.44], [-1.89, -0.77, 33.07], [-5.81, -0.87, 33.11], [-3.86, -2.28, 32.93], [-3.89, -0.18, 29.91], [-9.98, -16.0, 30.93], [-5.83, -4.53, 30.86], [-7.78, -12.91, 52.56], [-3.94, -12.84, 52.42], [-5.82, -6.62, 51.97], [-5.83, -10.26, 50.56], [-7.81, -8.84, 50.47], [-7.81, -14.08, 50.49], [-5.84, -15.58, 50.3], [-5.98, -11.62, 48.53], [-7.94, -12.89, 48.46], [-3.81, -12.79, 48.45], [-5.79, -10.12, 46.6], [-5.97, -15.55, 46.59], [-7.96, -8.97, 46.54], [-7.84, -12.95, 44.7], [-9.82, -11.48, 44.63], [-5.85, -11.48, 44.57], [-3.87, -12.95, 44.5], [-3.98, -8.96, 42.66], [-5.97, -10.2, 42.61], [-5.79, -15.46, 42.6], [-7.78, -12.79, 40.74], [-3.98, -12.88, 40.73], [-5.98, -6.29, 40.68], [-5.86, -10.28, 38.83], [-7.84, -8.81, 38.77], [-7.84, -14.16, 38.7], [-5.86, -15.62, 38.64], [-5.97, -11.64, 36.79], [-7.96, -12.87, 36.75], [-3.8, -12.79, 36.73], [-5.8, -10.16, 34.8], [-6.02, -15.4, 34.89], [-7.95, -8.97, 34.77], [-7.87, -12.99, 32.46], [-9.72, -11.48, 32.8], [-5.95, -11.61, 32.78], [-3.85, -12.96, 32.7], [-3.9, -9.04, 30.15], [-5.93, -10.16, 30.87], [-1.69, -0.24, 30.74], [-3.81, -7.57, 52.56], [-7.92, -7.49, 52.42], [-1.84, -1.28, 51.97], [-1.85, -4.92, 50.56], [-3.83, -3.5, 50.47], [-3.84, -8.74, 50.49], [-9.82, -10.24, 50.3], [-2.01, -6.28, 48.53], [-3.96, -7.54, 48.46], [-7.78, -7.44, 48.45], [-1.81, -4.77, 46.6], [-9.94, -10.2, 46.59], [-3.99, -3.62, 46.54], [-3.87, -7.6, 44.7], [-5.85, -6.14, 44.63], [-1.87, -6.14, 44.57], [-7.85, -7.6, 44.5], [-7.96, -3.62, 42.66], [-1.99, -4.86, 42.61], [-9.77, -10.12, 42.6], [-3.8, -7.45, 40.74], [-7.95, -7.53, 40.73], [-2.0, -0.95, 40.68], [-1.88, -4.93, 38.83], [-3.86, -3.47, 38.77], [-3.86, -8.81, 38.7], [-9.83, -10.27, 38.64], [-2.0, -6.29, 36.79], [-3.98, -7.53, 36.75], [-7.78, -7.45, 36.73], [-1.84, -4.82, 34.85], [-9.97, -10.13, 34.72], [-4.02, -3.7, 34.92], [-3.88, -7.57, 32.43], [-5.77, -6.11, 32.8], [-1.94, -6.22, 32.86], [-7.83, -7.54, 32.66], [-7.83, -3.68, 31.61], [-1.95, -4.53, 31.05], [-9.86, -10.32, 30.7]], "relaxed_positions_A": [[-7.95, -7.5, 7.92], [-5.96, -5.81, 8.27], [-5.95, -1.68, 8.11], [-3.98, -3.87, 8.14], [-5.97, -5.65, 10.81], [-3.98, -3.74, 10.83], [-3.97, -7.79, 10.71], [-5.97, -1.9, 10.93], [-7.95, -3.74, 13.63], [-5.97, -1.85, 13.71], [-5.97, -5.86, 13.71], [-3.98, -7.98, 13.79], [-5.97, -1.77, 16.45], [-3.98, -7.89, 16.53], [-3.98, -3.88, 16.53], [-5.97, -6.0, 16.61], [-7.95, -7.81, 19.28], [-5.97, -5.92, 19.36], [-5.97, -1.91, 19.36], [-3.98, -4.03, 19.44], [-5.97, -5.84, 22.1], [-3.98, -3.95, 22.18], [-3.98, -7.95, 22.18], [-5.97, -2.06, 22.26], [-7.98, -3.91, 24.99], [-5.98, -1.97, 25.13], [-5.9, -6.0, 25.26], [-4.11, -0.12, 25.3], [-6.41, -1.71, 27.93], [-7.85, -7.95, 27.51], [-8.01, -4.11, 27.72], [-5.93, -6.31, 28.06], [-3.97, -7.5, 7.92], [-1.98, -5.81, 8.27], [-1.98, -1.68, 8.11], [-7.96, -3.87, 8.14], [-1.99, -5.65, 10.81], [-7.95, -3.74, 10.83], [-7.95, -7.79, 10.71], [-1.99, -1.9, 10.93], [-3.98, -3.74, 13.63], [-1.99, -1.85, 13.71], [-1.99, -5.86, 13.71], [-7.95, -7.98, 13.79], [-1.99, -1.77, 16.45], [-7.95, -7.89, 16.53], [-7.95, -3.88, 16.53], [-1.99, -6.0, 16.61], [-3.98, -7.81, 19.28], [-1.99, -5.92, 19.36], [-1.99, -1.91, 19.36], [-7.95, -4.03, 19.44], [-1.99, -5.84, 22.1], [-7.95, -3.95, 22.18], [-7.95, -7.95, 22.18], [-1.99, -2.06, 22.26], [-4.03, -3.92, 24.96], [-2.02, -2.03, 25.26], [-2.01, -6.05, 24.91], [-0.07, -0.06, 25.05], [-2.15, -2.3, 27.81], [-3.94, -8.32, 28.39], [-3.57, -4.59, 27.53], [-1.8, -6.46, 28.42], [-7.95, -15.52, 7.92], [-5.96, -13.83, 8.27], [-5.95, -9.69, 8.11], [-3.98, -11.88, 8.14], [-5.97, -13.67, 10.81], [-3.98, -11.76, 10.83], [-3.97, -15.8, 10.71], [-5.97, -9.91, 10.93], [-7.95, -11.75, 13.63], [-5.97, -9.87, 13.71], [-5.97, -13.87, 13.71], [-3.98, -15.99, 13.79], [-5.97, -9.78, 16.45], [-3.98, -15.91, 16.53], [-3.98, -11.9, 16.53], [-5.97, -14.02, 16.61], [-7.95, -15.82, 19.28], [-5.97, -13.93, 19.36], [-5.97, -9.93, 19.36], [-3.98, -12.05, 19.44], [-5.97, -13.85, 22.1], [-3.98, -11.96, 22.18], [-3.98, -15.97, 22.18], [-5.97, -10.07, 22.26], [-7.93, -11.9, 24.84], [-5.85, -9.97, 24.97], [-6.05, -14.01, 25.24], [-3.94, -8.17, 25.15], [-6.13, -10.05, 27.73], [-3.99, -0.07, 28.03], [-7.92, -12.24, 27.53], [-5.75, -14.18, 28.03], [-3.97, -15.52, 7.92], [-9.94, -13.83, 8.27], [-9.93, -9.69, 8.11], [-7.96, -11.88, 8.14], [-9.95, -13.67, 10.81], [-7.95, -11.76, 10.83], [-7.95, -15.8, 10.71], [-9.94, -9.91, 10.93], [-3.98, -11.75, 13.63], [-9.94, -9.87, 13.71], [-9.94, -13.87, 13.71], [-7.95, -15.99, 13.79], [-9.94, -9.78, 16.45], [-7.95, -15.91, 16.53], [-7.95, -11.9, 16.53], [-9.94, -14.02, 16.61], [-3.98, -15.82, 19.28], [-9.94, -13.93, 19.36], [-9.94, -9.93, 19.36], [-7.95, -12.05, 19.44], [-9.94, -13.85, 22.1], [-7.95, -11.96, 22.18], [-7.95, -15.97, 22.18], [-9.94, -10.07, 22.26], [-3.96, -11.94, 24.91], [-10.01, -9.98, 24.98], [-9.8, -13.97, 24.94], [-7.92, -8.01, 25.0], [-9.77, -10.04, 27.63], [-11.69, -15.61, 27.51], [-3.96, -12.12, 27.63], [-10.01, -13.91, 28.31], [-7.78, -2.18, 52.56], [-3.94, -2.1, 52.42], [-9.79, -11.91, 51.97], [-9.8, -15.55, 50.56], [-3.83, -14.13, 50.47], [-7.81, -3.34, 50.49], [-5.84, -4.84, 50.3], [-5.98, -0.89, 48.53], [-7.94, -2.15, 48.46], [-3.8, -2.05, 48.45], [-9.76, -15.41, 46.6], [-5.96, -4.81, 46.59], [-3.98, -14.26, 46.54], [-7.84, -2.21, 44.7], [-1.87, -0.75, 44.63], [-5.85, -0.75, 44.56], [-3.87, -2.21, 44.5], [-7.96, -14.26, 42.66], [-9.94, -15.49, 42.61], [-5.79, -4.72, 42.6], [-7.77, -2.05, 40.74], [-3.97, -2.14, 40.73], [-9.95, -11.59, 40.68], [-9.83, -15.57, 38.83], [-3.86, -14.1, 38.77], [-7.83, -3.42, 38.7], [-5.85, -4.88, 38.64], [-5.97, -0.9, 36.79], [-7.95, -2.13, 36.75], [-3.8, -2.05, 36.73], [-9.74, -15.33, 34.93], [-5.95, -4.94, 34.87], [-4.0, -14.19, 34.76], [-7.83, -2.18, 33.41], [-1.89, -0.73, 33.02], [-5.8, -0.82, 33.08], [-3.86, -2.24, 32.92], [-3.9, -0.13, 29.84], [-9.98, -15.96, 30.9], [-5.79, -4.54, 30.85], [-7.78, -12.86, 52.56], [-3.94, -12.79, 52.42], [-5.82, -6.57, 51.97], [-5.82, -10.21, 50.56], [-7.81, -8.79, 50.47], [-7.81, -14.03, 50.49], [-5.84, -15.53, 50.3], [-5.98, -11.57, 48.53], [-7.94, -12.84, 48.46], [-3.8, -12.74, 48.45], [-5.79, -10.07, 46.6], [-5.96, -15.5, 46.59], [-7.96, -8.91, 46.54], [-7.84, -12.9, 44.7], [-9.82, -11.43, 44.63], [-5.85, -11.43, 44.56], [-3.87, -12.9, 44.5], [-3.98, -8.91, 42.66], [-5.96, -10.15, 42.61], [-5.79, -15.41, 42.6], [-7.77, -12.74, 40.74], [-3.97, -12.82, 40.73], [-5.97, -6.24, 40.68], [-5.85, -10.23, 38.83], [-7.83, -8.76, 38.77], [-7.83, -14.11, 38.7], [-5.85, -15.57, 38.64], [-5.97, -11.59, 36.79], [-7.95, -12.82, 36.75], [-3.8, -12.74, 36.73], [-5.79, -10.11, 34.82], [-6.01, -15.37, 34.87], [-7.95, -8.94, 34.78], [-7.87, -12.94, 32.54], [-9.7, -11.4, 32.8], [-5.95, -11.55, 32.78], [-3.83, -12.88, 32.73], [-3.91, -9.0, 30.13], [-5.95, -10.08, 30.9], [-1.69, -0.19, 30.7], [-3.8, -7.52, 52.56], [-7.91, -7.44, 52.42], [-1.84, -1.23, 51.97], [-1.85, -4.87, 50.56], [-3.83, -3.44, 50.47], [-3.83, -8.69, 50.49], [-9.81, -10.19, 50.3], [-2.0, -6.23, 48.53], [-3.96, -7.49, 48.46], [-7.78, -7.39, 48.45], [-1.81, -4.72, 46.6], [-9.94, -10.15, 46.59], [-3.98, -3.57, 46.54], [-3.86, -7.55, 44.7], [-5.84, -6.09, 44.63], [-1.87, -6.09, 44.56], [-7.84, -7.55, 44.5], [-7.96, -3.57, 42.66], [-1.99, -4.81, 42.61], [-9.76, -10.07, 42.6], [-3.8, -7.4, 40.74], [-7.95, -7.48, 40.73], [-2.0, -0.9, 40.68], [-1.88, -4.88, 38.83], [-3.86, -3.42, 38.77], [-3.86, -8.76, 38.7], [-9.83, -10.22, 38.64], [-1.99, -6.24, 36.79], [-3.98, -7.48, 36.75], [-7.77, -7.4, 36.73], [-1.83, -4.76, 34.87], [-9.96, -10.1, 34.76], [-4.02, -3.65, 34.9], [-3.86, -7.54, 32.46], [-5.75, -6.08, 32.82], [-1.93, -6.17, 32.87], [-7.82, -7.5, 32.7], [-7.79, -3.66, 31.59], [-1.93, -4.5, 31.06], [-9.83, -10.22, 30.72]], "largest_force_eV_per_A": 0.074}, "notes_on_the_results": {"warnings": ["The joined cell has rearranged, moving an atom of Ga in Ga₂Se₃ by 2.2 Å, and another search could end elsewhere."]}, "run_times": ["structure search with the learned potential PET-MAD and D3 (248 atoms): 523 s on 16 vCPUs (AMD EPYC).", "r²SCAN+rVV10 potentials and edges of a bulk crystal in our DFT code, 2 runs (4 to 10 atoms): 5 to 39 s each on 16 vCPUs (AMD EPYC).", "HSE06 band edges of a bulk crystal in our DFT code, 2 runs (4 to 10 atoms): 5 to 19 s each on 16 vCPUs (AMD EPYC).", "r²SCAN+rVV10 relaxation of a slab in our DFT code, 3 runs (120 to 248 atoms): 111 to 2,963 s each on 16 vCPUs (AMD EPYC, Intel Xeon).", "r²SCAN+rVV10 single point of a slab in our DFT code (248 atoms): 631 s on 60 vCPUs (Intel Xeon).", "r²SCAN+rVV10 single point of a slab in our DFT code, 2 runs (120 to 128 atoms): 151 to 234 s each on 16 vCPUs (AMD EPYC)."]}